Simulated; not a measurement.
{"reaction": "CrO2Cl2 + Si2H6 → CrO2(SiH3)Cl + SiH3Cl", "what": "Silylation in the gas: Cl on Cr changes places with SiH3 on the Si of Si2H6.", "about": "One reaction of two uncharged molecules in the gas. The first is a precursor for atomic layer or chemical vapour deposition, a fragment of one or the product of its earlier exchanges, and the other a co-reactant, etchant, by-product or radical that it may meet. Such reactions run where doses overlap, and are only analogues of those on a surface. The reaction was listed by rule, so the same pair may react faster in another way, and its molecules may never have been made. Each is taken as a monomer, though some, such as BH3 and many of Al's, dimerise. Formulas show which atoms are joined, and no multiple bonds.", "method": {"program": "PySCF 2.15.1, in Gaussian basis sets with density fitting. Elements beyond Kr have scalar-relativistic core potentials, and lighter ones no relativity.", "search": "The learned potential OrbMol-v2 searched each molecule's shapes, conformers and spins. It sought the path from random guesses with the bonds half made, and by drawing the free molecules together, and followed each saddle down on both sides. Isomers of one complex are taken to interconvert freely.", "structures": "The lowest few forms of each molecule and the lowest path's saddles were relaxed in ωB97X-D3(BJ), in def2-TZVP with def2-SVP on C and H. So were that path's intermediates, and the reactants' complex and the deepest one where the potential binds them by over 34 kJ/mol, in one whole spin. That functional also gave the harmonic vibrations (by finite differences), the dipoles, the Mayer bond orders and the Hirshfeld charges, whose free atoms are spherical, spin-restricted Hartree–Fock ones.", "energies": "Single points on those structures in def2-TZVPD, with no counterpoise correction. ωB97M-V is the main method, and each molecule has the spin that is lowest in it. Open shells are unrestricted, and so is a singlet saddle, pair's complex or molecule with a partly filled d shell, where ωB97X-D3(BJ) finds that lower. Those states were tested for stability only in that functional, from which the others start. The d⁰ molecules of Cr, Ru and Os were tested too, unless a doubt says otherwise, but are taken as open shells only where all four functionals prefer that by 8 kJ/mol or more, since exact exchange favours it. Other singlet molecules are restricted and untested. r²SCAN has no exact exchange, and usually puts barriers too low. Spin–orbit coupling is left out, but for the levels of free O, OH and halogen atoms, which are from separate first-order PBE0 runs in our DFT code.", "CCSD(T)": "On restricted Hartree–Fock orbitals with a frozen core, in def2-TZVPP, plus MP2's change on going to def2-QZVPP. It isn't extrapolated to a complete basis. Transition metals' outer s and p shells, and the d shells of Ga to Br and In to I, are correlated in these valence bases with no counterpoise correction, which overbinds their saddles and complexes (by up to 26 kJ/mol, or 39%, in a few tests in MP2).", "thermal_terms": "Ideal gases at 1 bar, of rigid rotors with unscaled harmonic vibrations, each in one conformer. The entropy of modes under about 100 cm⁻¹ is damped by Grimme's formula. All the methods share these terms.", "rates": "Transition-state theory from the free reactants over each saddle, with Eckart's tunnelling. That is in series with their meeting, as hard spheres 5 Å across, and with the products' parting, by detailed balance with such a meeting (or for a single product, with its falling apart at kT/h). They're forward rates, in the limit of high pressure, with any complex in a steady state. An error of 10 kJ/mol changes one eightfold at 300 °C. The shared entropies' error can be tenfold too, and isn't in the spread."}, "known_errors": ["Against measurements on small molecules, ωB97M-V missed three of our five marks. Its reaction enthalpies are off by 7 kJ/mol on average (8%) in 27 cases with no transition metal, which passed, and by 20 (24%) in 14 with one, which missed. Its 16 rates of abstraction are off threefold on average, which passed. Its 12 other rates are off twentyfold, and their changes between like cases by 106%, which missed. The worst are its only two of transition metals: Ti(NMe2)4 with NH3 is ten million times too slow, for no known reason, and Fe(CO)4 with H2, which changes spin, 20,000 times too fast. Its 20 activation energies are off by 7 kJ/mol (42%), which missed. In that order CCSD(T), which lacks that Ti case, is off by 6%, 16%, elevenfold, eightfold and 21%. Four more cases have no calculated rate. Nearly all the rates are of silanes and germanes, and none is of Mo, W, Ru, Rh or Ir, nor of an exchange between centres, a silylation, an addition to an oxo or a transfer of O.", "In 47 random cases with a rate, most of them small, a separate search from other random starts gave one over ten times higher in 1 (2%), by 300,000 times, and over ten times lower in 2.", "DFT refines only the potential's lowest saddle for a stage, unless that fails. "], "molecules": {"CrO2Cl2": {"spin": "singlet", "reacting_bonds": ["Cr–Cl 2.11 Å, order 1.05"], "charges_e": ["Cr +0.70"], "dipole_D": 0.34, "symmetry_number": 2}, "Si2H6": {"spin": "singlet", "reacting_bonds": ["Si–Si 2.33 Å, order 0.95"], "charges_e": ["Si +0.20"], "dipole_D": 0.0, "symmetry_number": 6}, "CrO2(SiH3)Cl": {"spin": "singlet", "reacting_bonds": ["Cr–Si 2.39 Å, order 0.80"], "charges_e": ["Cr +0.60"], "dipole_D": 2.05, "symmetry_number": 1}, "SiH3Cl": {"spin": "singlet", "reacting_bonds": ["Si–Cl 2.05 Å, order 1.13"], "charges_e": ["Si +0.34"], "dipole_D": 1.34, "symmetry_number": 3}}, "reaction_enthalpy_at_298_K_kJ_mol": {"ωB97M-V": -71.6, "PW6B95-D3(BJ)": -49.8, "PBE0-D3(BJ)": -39.4, "r²SCAN-D4": -14.9, "CCSD(T)": -60.1, "range": "56.7 kJ/mol, 120% of their mean size", "signs": "agree"}, "of_which_zero_point_kJ_mol": 1.2, "reaction_entropy_at_298_K_J_mol_K": 17.2, "ωB97M-V_reaction_free_energy_at_1_bar_kJ_mol": {"100 °C": -77.7, "200 °C": -78.9, "300 °C": -79.9, "400 °C": -80.9}, "paths": [{"whole_spin": "singlet", "tries": 240, "path": "The lowest found. A lower one may exist.", "stages": [{"saddle_between": "the reactants' complex and the products' complex, by descents in DFT", "imaginary_mode_cm-1": "245i", "enthalpy_over_the_free_reactants_at_298_K_kJ_mol": {"ωB97M-V": 137.1, "PW6B95-D3(BJ)": 126.3, "PBE0-D3(BJ)": 133.0, "r²SCAN-D4": 147.1, "CCSD(T)": 130.7, "range": "20.8 kJ/mol, 15% of their mean size", "signs": "agree"}, "of_which_zero_point_kJ_mol": 7.6, "entropy_at_298_K_J_mol_K": -170.7, "parting": ["Cr–Cl 2.28 Å, order 0.77", "Si–Si 2.55 Å, order 0.45"], "forming": ["Cr–Si 2.61 Å, order 0.54", "Si–Cl 2.48 Å, order 0.42"], "other_bonds_between_the_two": ["Cr–Si 2.81 Å, order 0.32", "Cl–Si 2.71 Å, order 0.20"], "charge_on_the_first_reactants_atoms_e": -0.15, "structure_Å": "Cr 0.00 0.00 0.00; Cl -0.58 -1.90 1.00; Cl 1.65 1.16 -1.07; O -0.26 1.03 1.12; O -1.05 0.03 -1.12; Si 2.07 -1.38 0.78; H 2.07 -2.81 1.14; H 1.94 -0.43 1.91; H 3.38 -1.06 0.14; Si 1.83 -1.21 -1.75; H 3.14 -0.86 -2.30; H 0.70 -1.06 -2.69; H 1.87 -2.67 -1.41"}]}], "rates": {"°C": [100, 200, 300, 400], "log10_rate_constant_cm3_per_molecule_and_s": {"ωB97M-V": [-34.5, -30.3, -27.6, -25.6], "PW6B95-D3(BJ)": [-33.0, -29.1, -26.6, -24.7], "PBE0-D3(BJ)": [-34.0, -29.9, -27.2, -25.3], "r²SCAN-D4": [-35.9, -31.4, -28.5, -26.4], "CCSD(T)": [-33.6, -29.6, -27.0, -25.1], "range": [2.9, 2.3, 1.9, 1.7]}, "ωB97M-V_log10_chance_per_collision": [-25.1, -20.9, -18.2, -16.2], "ωB97M-V_limited_at_300_°C_by": "a saddle", "ωB97M-V_tunnelling_factor_at_the_highest_saddle": [1.0, 1.0, 1.0, 1.0]}, "doubts": ["Some of these results are doubtful; see the notes after them."], "notes_on_the_results": {"doubts": ["CCSD(T) is unsure for CrO2(SiH3)Cl, whose T1 diagnostic is 0.049.", "In ωB97X-D3(BJ) CrO2(SiH3)Cl has a singlet form at least 194 kJ/mol lower, in which a new O–Si bond has formed, so it may not last."]}, "run_times": ["search over shapes, conformers and spins, with the learned potential OrbMol-v2, 4 runs (5 to 8 atoms): 12 to 20 s each on 4 vCPUs (AMD EPYC, Intel Xeon).", "ωB97X-D3(BJ) relaxations and vibrations, and single points in four functionals, in PySCF, 4 runs (5 to 8 atoms): 191 to 1,728 s each on 8 vCPUs (AMD EPYC, Intel Xeon).", "ωB97X-D3(BJ) relaxations and vibrations, and single points in four functionals, in PySCF, 2 runs (5 to 8 atoms): 37 to 60 s each on 4 vCPUs (AMD EPYC).", "search for a reaction's path, with the learned potential OrbMol-v2, 2 runs (13 atoms): 380 to 417 s each on 16 vCPUs (AMD EPYC, Intel Xeon).", "ωB97X-D3(BJ) saddle search and vibrations, and single points in four functionals, in PySCF (13 atoms): 2,927 s on 8 vCPUs (AMD EPYC).", "CCSD(T) in a triple-zeta basis, and MP2 in that and a quadruple-zeta one, in PySCF (13 atoms): 5,494 s on 16 vCPUs (AMD EPYC).", "CCSD(T) in a triple-zeta basis, and MP2 in that and a quadruple-zeta one, in PySCF, 2 runs (5 to 8 atoms): 278 to 542 s each on 8 vCPUs (AMD EPYC).", "CCSD(T) in a triple-zeta basis, and MP2 in that and a quadruple-zeta one, in PySCF, 2 runs (5 to 8 atoms): 24 to 59 s each on 4 vCPUs (AMD EPYC)."]}